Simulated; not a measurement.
{"series": "Ordered monolayers: R = biphenyl-4-yl; bare Ir(111); 5.24 molecules per nm²", "what_changes": "the head", "about": "These values are gathered from the members' own records, and the series may have further members that aren't given here. A pair of members is compared in the methods that have both. The methods disagree on it if two put it in opposite orders, each by more than any stated margin, and it's otherwise too close to tell if one is within that margin. Signs are counted likewise. A percentage is null where the mean size is within the margin. Agreement between methods doesn't show that they're right.", "quantities": [{"quantity": "the energy of the equation, per molecule, in eV"}, {"quantity": "the change of work function, in eV", "methods_and_checks": ["Plane-wave PAW DFT in VASP 6.6.1, at 0 K with no vibrations. rev-vdW-DF2 relaxed the structures, and r²SCAN+rVV10, optB88-vdW and BEEF-vdW are single points on those. These calculations missed our marks against measured monolayers, as their changes of work function are off by 69 to 87%, mostly too negative, and their energies are unchecked. A second, harder search of 55 random layers found a packing over 0.1 eV lower for 3 of them, by up to 0.3 eV (16%). It moved their changes of work function, which depend strongly on the packing, by about 0.14 eV (12%) on average, and by up to 1.6 eV."], "members": [{"member": "R–COOH → RCOO* + ½ H₂", "rev-vdW-DF2": -2.51, "r²SCAN+rVV10": -2.52, "optB88-vdW": -2.46, "BEEF-vdW": -2.36}, {"member": "R–PO(OH)₂ → RPO₃H* + ½ H₂", "rev-vdW-DF2": -3.28, "r²SCAN+rVV10": -3.29, "optB88-vdW": -3.23, "BEEF-vdW": -3.1}, {"member": "R–SH → RS* + ½ H₂", "rev-vdW-DF2": -2.75, "r²SCAN+rVV10": -2.79, "optB88-vdW": -2.71, "BEEF-vdW": -2.59}], "agreement": {"margin": 0.3, "all methods": {"on_each_member's_sign": {"agree": 3, "disagree": 0}, "on_each_pair's_order": {"agree": 2, "disagree": 0, "too_close_to_tell": 1}}, "r²SCAN+rVV10 against rev-vdW-DF2": {"on_each_member's_sign": {"agree": 3, "disagree": 0}, "on_each_pair's_order": {"agree": 2, "disagree": 0, "too_close_to_tell": 1}, "mean_difference": -0.02, "mean_absolute_difference_as_percent_of_the_mean_size": 0.7, "mean_absolute_difference_in_changes_between_members_as_percent_of_their_mean_size": 3.9}, "optB88-vdW against rev-vdW-DF2": {"on_each_member's_sign": {"agree": 3, "disagree": 0}, "on_each_pair's_order": {"agree": 2, "disagree": 0, "too_close_to_tell": 1}, "mean_difference": 0.0467, "mean_absolute_difference_as_percent_of_the_mean_size": 1.6, "mean_absolute_difference_in_changes_between_members_as_percent_of_their_mean_size": 1.3}, "BEEF-vdW against rev-vdW-DF2": {"on_each_member's_sign": {"agree": 3, "disagree": 0}, "on_each_pair's_order": {"agree": 2, "disagree": 0, "too_close_to_tell": 1}, "mean_difference": 0.163, "mean_absolute_difference_as_percent_of_the_mean_size": 5.7, "mean_absolute_difference_in_changes_between_members_as_percent_of_their_mean_size": 3.9}}}]}